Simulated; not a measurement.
{"series": "Pairs of Ga on a site of Hf with a defect on a site of Hf in polar Hf0.5Zr0.5O2 with its cations ordered, at the charge 0", "what_changes": "the partner", "about": "These values are gathered from the members' own records, and the series may have further members that aren't given here. A pair of members is compared in the methods that have both. The methods disagree on it if two put it in opposite orders, each by more than any stated margin, and it's otherwise too close to tell if one is within that margin. Signs are counted likewise. A percentage is null where the mean size is within the margin. Agreement between methods doesn't show that they're right.", "quantities": [{"quantity": "the relaxation volume, in Å³", "methods_and_checks": ["Plane-wave PAW DFT, from supercells' stresses, with each method on its own lattice. Against measurements, and as a share of their mean size, HSE06 missed the volumes of 12 dopants in Si, Ge, GaAs and diamond by 20% on average, the pressure shifts of 16 levels in Si, Ge, GaAs and InP by 19%, and the traceless dipoles of 6 defects in Si and diamond by 26%, with every clear sign right. Most of those levels' shifts are largely the band's own. No other host was checked, and so no oxide or nitride."], "members": [{"member": "Ta on a site of Hf", "HSE06": -4.2, "DD-r²SCAN": -4.6, "r²SCAN": -4.0}, {"member": "W on a site of Hf", "HSE06": -5.2, "DD-r²SCAN": -5.3, "r²SCAN": -4.8}], "agreement": {"margin": 0.7, "all methods": {"on_each_member's_sign": {"agree": 2, "disagree": 0}, "on_each_pair's_order": {"agree": 0, "disagree": 0, "too_close_to_tell": 1}}, "DD-r²SCAN against HSE06": {"on_each_member's_sign": {"agree": 2, "disagree": 0}, "on_each_pair's_order": {"agree": 0, "disagree": 0, "too_close_to_tell": 1}, "mean_difference": -0.25, "mean_absolute_difference_as_percent_of_the_mean_size": 5.3, "mean_absolute_difference_in_changes_between_members_as_percent_of_their_mean_size": 30.0}, "r²SCAN against HSE06": {"on_each_member's_sign": {"agree": 2, "disagree": 0}, "on_each_pair's_order": {"agree": 1, "disagree": 0}, "mean_difference": 0.3, "mean_absolute_difference_as_percent_of_the_mean_size": 6.4, "mean_absolute_difference_in_changes_between_members_as_percent_of_their_mean_size": 20.0}}}]}